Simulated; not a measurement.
{"series": "A film of polar (Pca2₁) Hf₀.₅Zr₀.₅O₂ (001), 8 cation planes thick, at the polar bulk's lattice, between IrAl(110) electrodes, polarised upwards, with one O moved from the film's outermost layer into the electrode", "what_changes": "the defect's depth, from the bottom", "about": "These values are gathered from the members' own records, and the series may have further members that aren't given here. A pair of members is compared in the methods that have both. The methods disagree on it if two put it in opposite orders, each by more than any stated margin, and it's otherwise too close to tell if one is within that margin. Signs are counted likewise. A percentage is null where the mean size is within the margin. Agreement between methods doesn't show that they're right.", "quantities": [{"quantity": "the energy to make the defect, in eV", "methods_and_checks": ["Each is a shorted, periodic stack at 0 K, relaxed in r²SCAN+rVV10 in VASP from one domain, with interfaces that the learned potential PET-MAD proposed. The other methods are single points on that structure. The electrodes are strained onto the film, by amounts and in cells that can differ between members. An alloy is one ordered arrangement. A stack with an electrode of pure Fe, Co or Ni has collinear spin, and any other has no spin, even if it's magnetic. A defect can trade electrons with the electrodes, and a charged one is then a sheet of charge, which can cost more than a dilute one would. Against measurements of which electrode takes more oxygen from Hf₀.₅Zr₀.₅O₂, three of four pairs are in the right order, which just misses our mark. TiN rightly comes before RuO₂, Mo and Pt, but W wrongly comes after Pt, by 0.3 eV (9%). Faces of nearly the same energy can have very different barriers, and the search can miss a lower one. Between HfO₂, Hf₀.₅Zr₀.₅O₂ and ZrO₂ on one electrode, beyond the usual shift between those films, 30% of the barriers differed by over 0.25 eV (14% of their mean), and the worst by 2.5 eV, which can reverse the change on switching. So such a difference may come from the face that was found, and not from the film or electrode."], "members": [{"member": "at the bottom face", "note": "There is one in 79 Å², and the emptied site is -1.4 Å above the bottom cation plane and the atom is -3.4 Å above the bottom cation plane.", "r²SCAN+rVV10": 3.03, "PBEsol": 2.77, "LDA": 2.6, "RPBE": 3.11}, {"member": "at the top face", "note": "There is one in 79 Å², and the emptied site is 18.1 Å above the bottom cation plane and the atom is 21.2 Å above the bottom cation plane. It has doubts on a distorted electrode and large moves of the atoms near its defect.", "r²SCAN+rVV10": 3.44, "PBEsol": 3.22, "LDA": 3.08, "RPBE": 3.32}], "agreement": {"margin": 0.05, "all methods": {"on_each_member's_sign": {"agree": 2, "disagree": 0}, "on_each_pair's_order": {"agree": 1, "disagree": 0}}, "PBEsol against r²SCAN+rVV10": {"on_each_member's_sign": {"agree": 2, "disagree": 0}, "on_each_pair's_order": {"agree": 1, "disagree": 0}, "mean_difference": -0.24, "mean_absolute_difference_as_percent_of_the_mean_size": 7.4, "mean_absolute_difference_in_changes_between_members_as_percent_of_their_mean_size": 9.8}, "LDA against r²SCAN+rVV10": {"on_each_member's_sign": {"agree": 2, "disagree": 0}, "on_each_pair's_order": {"agree": 1, "disagree": 0}, "mean_difference": -0.395, "mean_absolute_difference_as_percent_of_the_mean_size": 12.2, "mean_absolute_difference_in_changes_between_members_as_percent_of_their_mean_size": 17.1}, "RPBE against r²SCAN+rVV10": {"on_each_member's_sign": {"agree": 2, "disagree": 0}, "on_each_pair's_order": {"agree": 1, "disagree": 0}, "mean_difference": -0.02, "mean_absolute_difference_as_percent_of_the_mean_size": 3.1, "mean_absolute_difference_in_changes_between_members_as_percent_of_their_mean_size": 48.8}}}]}